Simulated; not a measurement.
{"series": "Core-level shifts of W in bixbyite In₂O₃", "what_changes": "its site, its partner and the charge", "about": "These values are gathered from the members' own records, and the series may have further members that aren't given here. A pair of members is compared in the methods that have both. The methods disagree on it if two put it in opposite orders, each by more than any stated margin, and it's otherwise too close to tell if one is within that margin. Signs are counted likewise. A percentage is null where the mean size is within the margin. Agreement between methods doesn't show that they're right.", "quantities": [{"quantity": "its W 4f shift, against the line of W_In(+3) in the same crystal, in eV", "methods_and_checks": ["Each is a ΔSCF shift in VASP, with a whole core hole, on r²SCAN's structure in a cell of 160 sites, and is positive for a higher binding energy. A small v is a vacancy. This method missed its lab check: r²SCAN's shifts of hosts' atoms were a mean 56% off those measured for the same bonds at surfaces, at interfaces and in films, mostly too large at charged defects and too small at neutral ones, and its shifts of guests were 89% off. That of Si–H in silicon had the wrong sign, and no metal's line was checked."], "members": [{"member": "Al_In–W_In(+3)", "note": "The W has 6 O at 1.85 to 2.11 Å. The site of In that holds Al is of kind 2 of 2, which has 6 O at 2.13 to 2.23 Å in the perfect crystal. The site of In that holds W is of kind 2 of 2, which has 6 O at 2.13 to 2.23 Å in the perfect crystal.", "r²SCAN": -0.13, "HSE06": -0.14, "PBEsol": -0.12}, {"member": "C_O–W_In(+1)", "note": "The W has 1 C at 1.82 Å and 5 O at 1.94 to 2.39 Å. The site of In that holds W is of kind 2 of 2, which has 6 O at 2.13 to 2.23 Å in the perfect crystal.", "r²SCAN": -2.6, "HSE06": -2.89, "PBEsol": -2.34}, {"member": "C_O–W_In(+3)", "note": "The W has 1 C at 1.90 Å and 5 O at 1.95 to 2.04 Å. The site of In that holds W is of kind 2 of 2, which has 6 O at 2.13 to 2.23 Å in the perfect crystal. With the hole the far atoms feel only part of the charge that they do of a hole in the perfect crystal (73% in PBEsol). So some charge may have fallen towards that hole, or another final state may lie close by, and this shift is less sure.", "r²SCAN": -1.31, "HSE06": -1.52, "PBEsol": -1.15}, {"member": "Ga_In–W_In(+3)", "note": "The W has 6 O at 1.85 to 2.11 Å. The site of In that holds Ga is of kind 2 of 2, which has 6 O at 2.13 to 2.23 Å in the perfect crystal. The site of In that holds W is of kind 2 of 2, which has 6 O at 2.13 to 2.23 Å in the perfect crystal.", "r²SCAN": -0.11, "HSE06": -0.12, "PBEsol": -0.1}, {"member": "Mg_In–W_In(+2)", "note": "The W has 6 O at 1.85 to 2.11 Å. The site of In that holds Mg is of kind 1 of 2, which has 6 O at 2.18 Å in the perfect crystal. The site of In that holds W is of kind 2 of 2, which has 6 O at 2.13 to 2.23 Å in the perfect crystal.", "r²SCAN": -0.39, "HSE06": -0.41, "PBEsol": -0.37}, {"member": "N_O–W_In(+2)", "note": "The W has 1 N at 1.80 Å and 5 O at 1.91 to 2.30 Å. The site of In that holds W is of kind 2 of 2, which has 6 O at 2.13 to 2.23 Å in the perfect crystal.", "r²SCAN": -1.2, "HSE06": -1.35, "PBEsol": -1.09}, {"member": "W_In–O_i(+1)", "note": "The W has 7 O at 1.84 to 2.30 Å. The site of In that holds W is of kind 2 of 2, which has 6 O at 2.13 to 2.23 Å in the perfect crystal.", "r²SCAN": -0.89, "HSE06": -0.94, "PBEsol": -0.81}, {"member": "W_In–O_i(+3)", "note": "The W has 7 O at 1.87 to 2.06 Å. The site of In that holds W is of kind 2 of 2, which has 6 O at 2.13 to 2.23 Å in the perfect crystal.", "r²SCAN": 0.07, "HSE06": 0.06, "PBEsol": 0.08}, {"member": "W_In–Zn_In(+2)", "note": "The W has 6 O at 1.83 to 2.14 Å. The site of In that holds W is of kind 2 of 2, which has 6 O at 2.13 to 2.23 Å in the perfect crystal. The site of In that holds Zn is of kind 2 of 2, which has 6 O at 2.13 to 2.23 Å in the perfect crystal.", "r²SCAN": -0.52, "HSE06": -0.54, "PBEsol": -0.5}, {"member": "W_In–v_In(0)", "note": "The W has 6 O at 1.81 to 2.15 Å. The empty site of In is of kind 1 of 2, which has 6 O at 2.18 Å in the perfect crystal. The site of In that holds W is of kind 2 of 2, which has 6 O at 2.13 to 2.23 Å in the perfect crystal. With the hole the lowest empty level lies only 0.14 eV in r²SCAN and 0.13 eV in PBEsol above the highest filled one, at this k-point. So some charge may have fallen towards that hole, or another final state may lie close by, and this shift is less sure.", "r²SCAN": -1.09, "HSE06": -1.14, "PBEsol": -1.03}], "agreement": {"margin": 0.1, "all methods": {"on_each_member's_sign": {"agree": 8, "disagree": 0, "too_close_to_tell": 2}, "on_each_pair's_order": {"agree": 42, "disagree": 0, "too_close_to_tell": 3}}, "HSE06 against r²SCAN": {"on_each_member's_sign": {"agree": 9, "disagree": 0, "too_close_to_tell": 1}, "on_each_pair's_order": {"agree": 44, "disagree": 0, "too_close_to_tell": 1}, "mean_difference": -0.082, "mean_absolute_difference_as_percent_of_the_mean_size": 9.9, "mean_absolute_difference_in_changes_between_members_as_percent_of_their_mean_size": 11.8}, "PBEsol against r²SCAN": {"on_each_member's_sign": {"agree": 8, "disagree": 0, "too_close_to_tell": 2}, "on_each_pair's_order": {"agree": 42, "disagree": 0, "too_close_to_tell": 3}, "mean_difference": 0.074, "mean_absolute_difference_as_percent_of_the_mean_size": 8.9, "mean_absolute_difference_in_changes_between_members_as_percent_of_their_mean_size": 10.0}}}]}